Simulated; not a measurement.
{"material": "Fd-3m C(100) on P4₂/nmc ZrO₂(001)", "family": "junctions of semiconductors and insulators", "design": {"substrate": "ZrO2 P4_2/nmc", "film": "C", "fit": 1}, "method": "One abrupt interface between two stoichiometric slabs in vacuum, at 0 K, with the film strained to the substrate. Indices are on the axes of each space group's standard setting. Each crystal was relaxed beforehand in r²SCAN+rVV10 in VASP. The learned potential PET-MAD ranked its faces and endings, and with D3 chose the arrangement, and but for magnetic metals and some other magnets set the film's thinning and inner displacements and each slab's far face, which DFT holds as they are. r²SCAN+rVV10 in our DFT code (PAW, 480 eV, dipole correction) relaxed up to 6 Å on each side of the interface, and the same atoms of each slab alone, for up to three pairs of endings. The values are those of the pair with the highest work of separation less the cost of its two cuts, which is the potential's less what the bare slabs gain in DFT. Band edges are those of the unstrained bulk crystals in HSE06, plus any spin–orbit shift from r²SCAN in VASP, lined up by the atoms' potentials in each slab's middle, and followed to the interface along any field there.", "check_against_measurements": {"summary": "The valence offsets were compared with published measurements on 103 pairs, whatever face was measured, and the conduction offsets on 40, many of them derived from measured gaps. They were 0.91 and 0.93 eV off (root mean square). Half of the valence offsets were within 0.38 eV, but 19 missed by over 1 eV, and the worst by 3.9 eV. Sorted afterwards, those with a face that is said to be made neutral by a partly filled plane, or with a warning of a field, did no better than predicting no change, and those with a gap of over 6 eV were about 1.2 eV off. The work and the dipole are unchecked. About a fifth of the library was added after this comparison: most of its magnets, ordered alloys and semimetals, every crystal of over 24 atoms, and those with Pr, Nd or a noble gas.", "properties": {"valence offset": {"bar": "missed, with a mean error in a change of 0.92 eV, against a bar of 0.35 and 1.76 for predicting no change", "least_change_taken_as_resolved": "0.95 eV"}, "conduction offset": {"bar": "missed, with a mean error in a change of 0.70 eV, against a bar of 0.35 and 1.42 for predicting no change", "least_change_taken_as_resolved": "0.95 eV"}}}, "known_limit": "Our DFT code often warns that a k-mesh, which is shifted off Γ, lacks the crystal's symmetry. For 107 bulk crystals with that warning, the HSE06 gaps were within 0.1 eV of VASP's. Its effect on the slabs is untested.", "warnings": ["Nothing tests how far the two crystals would react in time, or whether this interface could be grown. Other faces, endings or oxygen contents can give very different values."], "caution": "Some of these results are doubtful; see the notes after them.", "substrate": {"formula": "ZrO2", "space_group": "P4_2/nmc", "lattice_lengths_A": [3.596, 3.596, 5.201], "face": "(001)", "cells_in_the_ending": 1, "outer_planes_before_relaxing": "O, Zr at 1.0 Å, O at 2.1 Å, O at 2.6 Å", "on_the_relaxed_bare_face": "each element's outermost atom lies at a depth of 0.0 Å for O and 0.9 Å for Zr", "hse06_gap_eV": 5.69, "r2scan_rvv10_gap_without_spin_orbit_coupling_eV": 4.58, "spin_orbit_coupling_included": true, "bare_ionisation_energy_eV": 8.9, "bare_electron_affinity_eV": 3.21}, "film": {"formula": "C", "space_group": "Fd-3m", "lattice_lengths_A": [3.559, 3.559, 3.559], "face": "(100)", "cells_in_the_ending": 1, "outer_planes_before_relaxing": "C, C at 0.9 Å, C at 1.8 Å, C at 2.7 Å", "note": "The lattice lengths are the unstrained crystal's, and the bare levels the strained film's.", "hse06_gap_eV": 5.3, "r2scan_rvv10_gap_without_spin_orbit_coupling_eV": 4.34, "spin_orbit_coupling_included": false, "bare_ionisation_energy_eV": 6.4, "bare_electron_affinity_eV": 1.09}, "fit": "2 cells of C(100) on 1 of ZrO₂(001), with [010] along [100], in 12.9 Å² and 57 atoms; the film is strained by +1.0% and +1.0% in the plane and −0.2% along its normal", "values": {"valence_offset_eV": 3.77, "conduction_offset_eV": 3.38, "work_of_separation_J_per_m2": 2.91, "shortest_distance_across_A": 1.42, "interface_dipole_eV": 1.27, "alignment": "staggered (type II), with the lower conduction edge in ZrO₂ and the higher valence edge in C"}, "standard_errors": {}, "definitions": {"valence_offset_eV": "The film's valence edge less the substrate's.", "conduction_offset_eV": "The film's conduction edge less the substrate's.", "work_of_separation_J_per_m2": "The energy to part the interface into two relaxed slabs, with the film still strained.", "shortest_distance_across_A": "The shortest distance between an atom of the substrate and one of the film.", "interface_dipole_eV": "How far joining raises the film's levels against the substrate's, from where a common vacuum level puts them."}, "search": ["the learned potential PET-MAD, with D3's dispersion, relaxed 32 placings, and has a work of separation of 2.85 J/m² for this one", "ZrO₂ ends, before relaxing and in one cell of its face, in O, Zr at 1.0 Å, O at 2.1 Å, O at 2.6 Å", "C ends, before relaxing and in one cell of its face, in C, C at 0.9 Å, C at 1.8 Å, C at 2.7 Å", "the far face of C, away from the interface, is capped with hydrogen, which the count of atoms includes"], "other_endings": [], "bonding": "shortest distance across 1.42 Å (C–O, the film's atom first); contacts within 1.17 times their covalent radii and 0.7 Å of both atoms' shortest: C–O 7.7 per nm² at 1.42 Å, C–Zr 7.7 per nm² at 2.36 Å", "structure": {"cell_A": [[3.596, 0.0, 0.0], [0.0, 3.596, 0.0], [0.0, 0.0, 46.08]], "symbols": "O Zr O O Zr O O Zr O O Zr O O Zr O O Zr O O Zr O C C C C C C C C C C C C C C C C H H C C C C C C C C C C C C C C C C H H", "substrate_atoms": 21, "positions_from_the_learned_potential_A": [[1.78, 0.01, 6.59], [1.78, 1.8, 7.54], [3.58, 1.81, 8.48], [1.78, 0.01, 9.21], [3.58, 0.0, 10.18], [3.59, 1.8, 11.19], [1.8, 0.0, 11.79], [1.8, 1.8, 12.8], [0.0, 1.8, 13.84], [1.8, 0.0, 14.36], [0.0, 0.0, 15.4], [0.0, 1.8, 16.44], [1.8, 0.0, 16.96], [1.8, 1.8, 18.0], [0.0, 1.79, 19.09], [1.8, 3.59, 19.56], [0.0, 0.04, 20.58], [3.59, 1.83, 21.69], [1.79, 0.09, 22.11], [1.8, 1.83, 23.09], [3.59, 2.73, 23.99], [1.02, 0.32, 38.47], [0.02, 1.11, 37.64], [2.71, 0.21, 36.74], [0.02, 2.91, 35.86], [0.92, 0.21, 34.98], [0.02, 1.11, 34.09], [2.72, 0.21, 33.2], [0.02, 2.91, 32.32], [0.92, 0.21, 31.43], [0.02, 1.11, 30.54], [2.72, 0.21, 29.65], [0.02, 2.91, 28.77], [0.92, 0.21, 27.86], [3.57, 1.16, 26.99], [2.71, 0.23, 26.07], [0.32, 3.2, 25.28], [1.73, 1.03, 38.73], [0.74, 0.03, 39.49], [2.82, 2.12, 38.47], [1.81, 2.91, 37.64], [0.92, 2.01, 36.74], [1.82, 1.11, 35.86], [2.72, 2.01, 34.98], [1.82, 2.91, 34.09], [0.92, 2.01, 33.2], [1.82, 1.11, 32.32], [2.72, 2.01, 31.43], [1.82, 2.91, 30.54], [0.92, 2.01, 29.65], [1.81, 1.11, 28.77], [2.72, 2.01, 27.9], [1.86, 2.87, 26.99], [0.93, 2.01, 26.1], [1.54, 0.85, 25.22], [3.53, 2.83, 38.73], [2.53, 1.83, 39.49]], "relaxed_positions_A": [[1.78, 0.01, 6.59], [1.78, 1.8, 7.54], [3.58, 1.81, 8.48], [1.78, 0.01, 9.21], [3.58, 0.0, 10.18], [3.59, 1.8, 11.19], [1.8, 0.0, 11.79], [1.8, 1.8, 12.8], [0.0, 1.8, 13.84], [1.8, 0.0, 14.36], [0.0, 0.0, 15.4], [0.0, 1.8, 16.44], [1.8, 0.0, 16.96], [1.8, 1.8, 18.0], [-0.0, 1.8, 19.05], [1.8, 3.6, 19.54], [0.0, 0.06, 20.6], [3.59, 1.85, 21.66], [1.78, 0.11, 22.1], [1.79, 1.85, 23.11], [3.57, 2.68, 24.0], [1.04, 0.29, 38.48], [0.03, 1.08, 37.65], [2.73, 0.19, 36.75], [0.03, 2.88, 35.87], [0.93, 0.19, 34.98], [0.03, 1.09, 34.1], [2.73, 0.19, 33.21], [0.03, 2.88, 32.32], [0.93, 0.19, 31.43], [0.03, 1.09, 30.55], [2.73, 0.19, 29.66], [0.04, 2.89, 28.77], [0.93, 0.19, 27.86], [3.59, 1.13, 26.99], [2.72, 0.2, 26.07], [0.32, 3.16, 25.29], [1.75, 1.0, 38.74], [0.75, 0.0, 39.49], [2.83, 2.09, 38.48], [1.83, 2.88, 37.65], [0.93, 1.98, 36.75], [1.83, 1.09, 35.87], [2.73, 1.98, 34.98], [1.83, 2.88, 34.1], [0.93, 1.98, 33.21], [1.83, 1.09, 32.32], [2.73, 1.98, 31.43], [1.83, 2.88, 30.55], [0.93, 1.98, 29.66], [1.83, 1.08, 28.77], [2.73, 1.99, 27.9], [1.87, 2.84, 26.99], [0.94, 1.98, 26.1], [1.54, 0.81, 25.22], [3.54, 2.8, 38.74], [2.55, 1.8, 39.49]], "largest_force_eV_per_A": 0.06}, "notes_on_the_results": {"warnings": ["Alone, the slab of C has states deep in its gap, as a face that isn't fully reconstructed does. Its bare levels, the dipole and the work may therefore be far from a real surface's, and so may the line-up where the crystals hardly bond."]}, "run_times": ["structure search with the learned potential PET-MAD and D3 (57 atoms): 140 s on 16 vCPUs (AMD EPYC).", "r²SCAN+rVV10 potentials and edges of a bulk crystal in our DFT code, 2 runs (2 to 6 atoms): 4 to 7 s each on 16 vCPUs (AMD EPYC).", "HSE06 band edges of a bulk crystal in our DFT code, 2 runs (2 to 6 atoms): 4 to 6 s each on 16 vCPUs (AMD EPYC).", "r²SCAN+rVV10 relaxation of a slab in our DFT code, 3 runs (21 to 57 atoms): 25 to 140 s each on 16 vCPUs (AMD EPYC).", "r²SCAN+rVV10 single point of a slab in our DFT code, 3 runs (21 to 57 atoms): 9 to 23 s each on 16 vCPUs (AMD EPYC)."]}